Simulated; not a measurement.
{"formula": "Bi2Sb3", "space_group": "Cm", "property": "orbital make-up of the electronic states", "method": {"name": "r²SCAN+rVV10, with Löwdin's projections of the states", "program": "our DFT code", "known_error": "In our tests on 61 crystals, our DFT code and VASP agreed within 0.05 eV on a centre and 1 point on a share nine times in ten, but another choice of orbitals often changes a share by 10 to 60% of itself, and typically moves a centre by 0.1 eV, or by 0.3 for an early metal's d and 0.7 for a metal's p."}, "notes": ["Our DFT code projects the states on free atoms' orbitals, made orthogonal by Löwdin's method, and our own script averages over energy, so counts and shares are approximate.", "A shell's centre is the mean energy of the middle 80% of its filled states, over all its element's atoms, and its marks are the means around their 10% and 90% points. Its count includes its share of the bonds, so a formally empty shell has one too.", "Energies are from the Fermi level, and states are counted down to −17 eV. A shell may have gaps between its marks, so its centre is a mean and needn't be a level. Weight in a distant band can pull a mark far out, and the centre too.", "Densities of states are of both spins, and are converged to about 5%, except beside narrow peaks and in dips. Those at the Fermi level are averaged over about 0.1 eV, so beside a steep edge they take in its tail.", "The rest of the states lies in shells that aren't named, such as most elements' outer s, or in no orbital, as between the atoms.", "These states are calculated without spin–orbit coupling, which would split Bi 6p and Sb 5p."], "caution": "The crystal's structure or ground state is in some doubt; see the notes after the results.", "values": {"filled_shells": {"Bi 6s": {"electrons_per_atom": 1.9, "centre_eV": -11.17, "lower_mark_eV": -12.7, "upper_mark_eV": -5.7}, "Bi 6p": {"electrons_per_atom": 3.0, "centre_eV": -3.28, "lower_mark_eV": -8.0, "upper_mark_eV": -1.2}, "Sb 5s": {"electrons_per_atom": 1.8, "centre_eV": -9.26, "lower_mark_eV": -12.0, "upper_mark_eV": -4.6}, "Sb 5p": {"electrons_per_atom": 3.3, "centre_eV": -2.94, "lower_mark_eV": -7.5, "upper_mark_eV": -1.0}}, "states_at_the_fermi_level_per_eV_per_atom": 0.029, "mean_states_per_eV_per_atom_in_ranges_from_the_fermi_level": {"−1.5 to 0 eV": 0.4, "−0.3 to 0 eV": 0.095, "0 to 0.3 eV": 0.057, "0 to 1.5 eV": 0.51}, "shares_at_the_fermi_level_percent": {"Sb 5p": 59, "Bi 6p": 23, "Sb 5s": 8, "Bi 6s": 7, "the rest": 3}, "states_at_the_fermi_level_per_eV_per_atom_of_its_element": {"Bi 6s": 0.005, "Bi 6p": 0.017, "Sb 5s": 0.004, "Sb 5p": 0.029}}, "structure": {"cell": {"a": 7.637, "b": 22.05, "c": 4.645, "beta": 123.2}, "sites": [["Bi", "4b", 0, 0.0998, 0], ["Bi", "4b", 0.001, 0.3013, -0.0004], ["Sb", "2a", 0.5058, 0, 0.0121], ["Sb", "2a", 0.9611, 0, 0.4013], ["Sb", "4b", 0.4698, 0.0972, 0.4015], ["Sb", "4b", 0.4694, 0.2992, 0.4031]], "relaxed_in": "r²SCAN+rVV10", "starting_structure": "a guess, made by putting other elements into another crystal's structure, and relaxing or resizing it with learned potentials"}, "ground_state": {"method": "r²SCAN+rVV10", "program": "our DFT code", "energy_above_hull_meV_per_atom": 6, "magnetic_order": "none"}, "notes_on_the_results": {"notes": ["Within 1.5 eV of the Fermi level the density of states, per eV and atom and averaged over about 0.1 eV, is highest (0.77) at +0.80 eV. Within 1.5 eV of the Fermi level it is lowest (0.023) at +0.05 eV.", "The remaining notes are on the crystal's structure and ground state.", "The ground state's bands, in r²SCAN+rVV10, touch or overlap only slightly, and that functional can close a real gap."]}, "run_times": {"this_property": ["Our DFT code, r²SCAN+rVV10 single point with density of states (10 atoms, 7×7×7 k-mesh, 15×15×15 k-mesh for the density of states): 3.7 min on 16 vCPUs (AMD EPYC)."]}}